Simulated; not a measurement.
{"reaction": "Ti(N(CH3)2)3Cp + OH → Ti(CH3NCH2)(N(CH3)2)2Cp + H2O", "what": "Abstraction in the gas: OH takes H from C.", "abbreviations": {"Cp": "cyclopentadienyl, C5H5"}, "about": "One reaction of two uncharged molecules in the gas. The first is a precursor for atomic layer or chemical vapour deposition, a fragment of one or the product of its earlier exchanges, and the other a co-reactant, etchant, by-product or radical that it may meet. Such reactions run where doses overlap, and are only analogues of those on a surface. The reaction was listed by rule, so the same pair may react faster in another way, and its molecules may never have been made. Each is taken as a monomer, though some, such as BH3 and many of Al's, dimerise. Formulas show which atoms are joined, and no multiple bonds.", "method": {"program": "PySCF 2.15.1, in Gaussian basis sets with density fitting. Elements beyond Kr have scalar-relativistic core potentials, and lighter ones no relativity.", "search": "The learned potential OrbMol-v2 searched each molecule's shapes, conformers and spins. It sought the path from random guesses with the bonds half made, and by drawing the free molecules together, and followed each saddle down on both sides. Isomers of one complex are taken to interconvert freely.", "structures": "The lowest few forms of each molecule and the lowest path's saddles were relaxed in ωB97X-D3(BJ), in def2-TZVP with def2-SVP on C and H. So were that path's intermediates, and the reactants' complex and the deepest one where the potential binds them by over 34 kJ/mol, in one whole spin. That functional also gave the harmonic vibrations (by finite differences), the dipoles, the Mayer bond orders and the Hirshfeld charges, whose free atoms are spherical, spin-restricted Hartree–Fock ones.", "energies": "Single points on those structures in def2-TZVPD, with no counterpoise correction. ωB97M-V is the main method, and each molecule has the spin that is lowest in it. Open shells are unrestricted, and so is a singlet saddle, pair's complex or molecule with a partly filled d shell, where ωB97X-D3(BJ) finds that lower. Those states were tested for stability only in that functional, from which the others start. The d⁰ molecules of Cr, Ru and Os were tested too, unless a doubt says otherwise, but are taken as open shells only where all four functionals prefer that by 8 kJ/mol or more, since exact exchange favours it. Other singlet molecules are restricted and untested. r²SCAN has no exact exchange, and usually puts barriers too low. Spin–orbit coupling is left out, but for the levels of free O, OH and halogen atoms, which are from separate first-order PBE0 runs in our DFT code.", "thermal_terms": "Ideal gases at 1 bar, of rigid rotors with unscaled harmonic vibrations, each in one conformer. The entropy of modes under about 100 cm⁻¹ is damped by Grimme's formula. All the methods share these terms.", "rates": "Transition-state theory from the free reactants over each saddle, with Eckart's tunnelling. That is in series with their meeting, as hard spheres 5 Å across, and with the products' parting, by detailed balance with such a meeting (or for a single product, with its falling apart at kT/h). They're forward rates, in the limit of high pressure, with any complex in a steady state. An error of 10 kJ/mol changes one eightfold at 300 °C. The shared entropies' error can be tenfold too, and isn't in the spread."}, "known_errors": ["Against measurements on small molecules, ωB97M-V missed three of our five marks. Its reaction enthalpies are off by 7 kJ/mol on average (8%) in 27 cases with no transition metal, which passed, and by 20 (24%) in 14 with one, which missed. Its 16 rates of abstraction are off threefold on average, which passed. Its 12 other rates are off twentyfold, and their changes between like cases by 106%, which missed. The worst are its only two of transition metals: Ti(NMe2)4 with NH3 is ten million times too slow, for no known reason, and Fe(CO)4 with H2, which changes spin, 20,000 times too fast. Its 20 activation energies are off by 7 kJ/mol (42%), which missed. In that order CCSD(T), which lacks that Ti case, is off by 6%, 16%, elevenfold, eightfold and 21%. Four more cases have no calculated rate. Nearly all the rates are of silanes and germanes, and none is of Mo, W, Ru, Rh or Ir, nor of an exchange between centres, a silylation, an addition to an oxo or a transfer of O.", "In 47 random cases with a rate, most of them small, a separate search from other random starts gave one over ten times higher in 1 (2%), by 300,000 times, and over ten times lower in 2.", "DFT refines only the potential's lowest saddle for a stage, unless that fails. "], "molecules": {"Ti(N(CH3)2)3Cp": {"spin": "singlet", "reacting_bonds": ["C–H 1.11 Å, order 0.95"], "dipole_D": 0.39, "symmetry_number": 1}, "OH": {"spin": "doublet", "dipole_D": 1.75, "symmetry_number": 1}, "Ti(CH3NCH2)(N(CH3)2)2Cp": {"spin": "doublet", "dipole_D": 4.36, "symmetry_number": 1}, "H2O": {"spin": "singlet", "reacting_bonds": ["O–H 0.96 Å, order 1.00"], "dipole_D": 2.05, "symmetry_number": 2}}, "reaction_enthalpy_at_298_K_kJ_mol": {"ωB97M-V": -170.8, "PW6B95-D3(BJ)": -158.1, "PBE0-D3(BJ)": -144.1, "r²SCAN-D4": -124.8, "range": "46.0 kJ/mol, 31% of their mean size", "signs": "agree"}, "of_which_zero_point_kJ_mol": -0.1, "reaction_entropy_at_298_K_J_mol_K": 12.3, "ωB97M-V_reaction_free_energy_at_1_bar_kJ_mol": {"100 °C": -175.2, "200 °C": -176.1, "300 °C": -177.1, "400 °C": -177.9}, "paths": [{"whole_spin": "doublet", "tries": 88, "path": "The lowest found. A lower one may exist.", "stages": [{"no_barrier": "On the potential the free reactants can fall together into the products' complex with no barrier. ωB97X-D3(BJ) single points at 19 places on that approach, from +6 to -182 kJ/mol over those molecules in their lowest spins, show none over 4 kJ/mol, though one between two of them wouldn't show, and that functional and basis tend to bind more than ωB97M-V does."}], "lowest_complexes_found": [{"what": "the products' complex", "enthalpy_over_the_free_reactants_at_298_K_kJ_mol": {"ωB97M-V": -207.4, "PW6B95-D3(BJ)": -190.9, "PBE0-D3(BJ)": -183.1, "r²SCAN-D4": -166.0, "range": "41.4 kJ/mol, 22% of their mean size", "signs": "agree"}, "entropy_at_298_K_J_mol_K": -130.9, "parting": ["C–H 3.04 Å, order 0.00"], "forming": ["O–H 0.99 Å, order 0.95"], "charge_on_the_first_reactants_atoms_e": 0.18, "spin_on_them": 1.0}, {"what": "the reactants' complex", "enthalpy_over_the_free_reactants_at_298_K_kJ_mol": {"ωB97M-V": -155.0, "PW6B95-D3(BJ)": -166.6, "PBE0-D3(BJ)": -158.9, "r²SCAN-D4": -182.4, "range": "27.4 kJ/mol, 17% of their mean size", "signs": "agree"}, "entropy_at_298_K_J_mol_K": -161.5, "parting": ["C–H 1.10 Å, order 0.94"], "forming": ["O–H 2.17 Å, order 0.00"], "other_bonds_between_the_two": ["Ti–O 1.88 Å, order 1.10"], "charge_on_the_first_reactants_atoms_e": 0.21, "spin_on_them": 1.01}]}], "rates": {"no_saddle": "The methods enter only by the reaction's free energy, so their agreement says nothing of the rate's error.", "°C": [100, 200, 300, 400], "log10_rate_constant_cm3_per_molecule_and_s": {"hard spheres": [-9.3, -9.2, -9.2, -9.1]}, "ωB97M-V_log10_chance_per_collision": [0.0, 0.0, 0.0, 0.0], "ωB97M-V_limited_at_300_°C_by": "the reactants' meeting, so this is only a ceiling, and the need to line up can make the real rate far lower"}, "run_times": ["search over shapes, conformers and spins, with the learned potential OrbMol-v2, 2 runs (37 to 38 atoms): 267 to 296 s each on 16 vCPUs (AMD EPYC, Intel Xeon).", "ωB97X-D3(BJ) relaxations and vibrations, and single points in four functionals, in PySCF, 2 runs (37 to 38 atoms): 7,321 to 14,229 s each on 16 vCPUs (AMD EPYC, Intel Xeon).", "search over shapes, conformers and spins, with the learned potential OrbMol-v2, 2 runs (2 to 3 atoms): 9 to 13 s each on 4 vCPUs (Intel Xeon).", "ωB97X-D3(BJ) relaxations and vibrations, and single points in four functionals, in PySCF, 2 runs (2 to 3 atoms): 7 to 18 s each on 4 vCPUs (AMD EPYC).", "search for a reaction's path, with the learned potential OrbMol-v2 (40 atoms): 1,766 s on 16 vCPUs (Intel Xeon).", "ωB97X-D3(BJ) single points along a path, in PySCF (40 atoms): 3,535 s on 32 vCPUs (AMD EPYC).", "ωB97X-D3(BJ) relaxation of a complex, its vibrations, and single points in four functionals, in PySCF, 2 runs (40 atoms): 12,291 to 12,312 s each on 32 vCPUs (AMD EPYC)."]}